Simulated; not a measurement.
{"formula": "Y3Ru8B6", "space_group": "Fmmm", "property": "magnetic ground state among collinear orders", "method": {"name": "r²SCAN", "program": "dft", "known_error": "On metals with no moment on V to Ni or in an f shell in our tests, it told rightly whether a magnet has a net moment or is an antiferromagnet in 4 of 7, gave moments to 7 of 18 that have no magnetic order, and made weak magnets' moments several times too large. Its competing phases and elements may have used any of our builds. Put on one zero, their energies agreed within 0.13 meV per atom in nine of ten, but about one magnetic run in fifty ended in another state."}, "notes": ["The moments are spins alone, and a site's is that within a sphere whose radius is about 0.4 of its atom's shortest bond.", "A label such as Ru2 counts that element's sites, in the structure's order."], "caution": "Some of these results are doubtful; see the notes after them.", "values": {"magnetic_order": "ferromagnetic", "kind_of_order_is_decided_in_this_method": false, "net_moment_μB_per_formula_unit": 0.83, "magnetisation_T": 0.043, "site_moments_μB": {"Ru2": 0.14, "Ru3": 0.12}, "spin_polarisation_at_fermi_level_percent": -21, "list_of_orders": [{"order": "parallel spins", "energy_meV_per_magnetic_atom": 0}, {"order": "no moments", "energy_meV_per_magnetic_atom": 0.6}]}, "structure": {"cell": {"a": 5.485, "b": 9.466, "c": 17.525}, "sites": [["Y", "4a", 0, 0, 0], ["Y", "8i", 0, 0, 0.1807], ["Ru", "8f", 0.25, 0.25, 0.25], ["Ru", "8i", 0, 0, 0.4163], ["Ru", "16j", 0.25, 0.25, 0.0877], ["B", "8h", 0, 0.3234, 0], ["B", "16m", 0, 0.1582, 0.3269]], "relaxed_in": "r²SCAN", "starting_structure": "a guess, made by putting other elements into another crystal's structure, and relaxing or resizing it with learned potentials"}, "ground_state": {"method": "r²SCAN", "program": "dft", "energy_above_hull_meV_per_atom": 11}, "notes_on_the_results": {"notes": ["By their coarse meshes of k-points, the list's energies can be several meV off.", "The polarisation is averaged over about 0.1 eV, and is negative since it favours the minority spin.", "The magnetic order is undecided, since the lowest states are too close to rank with confidence. One of them has no moments, and the values are for another. DFT often gives a metal weak moments that the real one lacks, so this one's may not be real.", "No state is clearly lower than this one, of those found from 11 collinear starts. The list's distances and energies, per magnetic atom, are from rougher runs with fewer k-points, on the structure relaxed from parallel spins. With the two compared states relaxed and with the full k-points, the best other state lies 0.7 meV per magnetic atom higher. One rougher run, whose opposed spins are slight within the atomic spheres, ended level with parallel spins, and isn't counted among the other states. The atoms that count as magnetic here are 3/4 of the Ru."]}}